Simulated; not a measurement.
{"material": "P6₃/mmc Ti₂AlN(0001) on P-3m1 Pr₂O₃(0001)", "family": "metals on semiconductors and insulators", "design": {"substrate": "Pr2O3", "film": "Ti2AlN", "fit": 1}, "method": "One abrupt interface between two stoichiometric slabs in vacuum, at 0 K, with the film strained to the substrate. Indices are on the axes of each space group's standard setting. Each crystal was relaxed beforehand in r²SCAN+rVV10 in VASP. The learned potential PET-MAD ranked its faces and endings, and with D3 chose the arrangement, and but for magnetic metals and some other magnets set the film's thinning and inner displacements and each slab's far face, which DFT holds as they are. r²SCAN+rVV10 in our DFT code (PAW, 480 eV, dipole correction) relaxed up to 6 Å on each side of the interface, and the same atoms of each slab alone, for up to three pairs of endings. The values are those of the pair with the highest work of separation less the cost of its two cuts, which is the potential's less what the bare slabs gain in DFT. Band edges are those of the unstrained bulk crystals in HSE06, plus any spin–orbit shift from r²SCAN in VASP, lined up by the atoms' potentials in each slab's middle, and followed to the interface along any field there.", "check_against_measurements": {"summary": "The barriers were compared with published measurements on 249 pairs, whatever face was measured and with a pair's two barriers related by its measured gap, and were 0.45 eV off for electrons and 0.53 for holes (root mean square), with the largest misses on wide gaps. Their differences between two substrates under one metal beat predicting none, though for electrons only narrowly without the gaps of over 5 eV, but those between two metals on one substrate didn't: they were 0.44 eV off against 0.38, though 70% of those measured at 0.2 eV or more had the right sign. The works were compared with those of 62 pairs, mostly from liquid drops on ceramics or glass and then raised by 28% (the median by which the solid metals' calculated surface energies exceed their liquids' measured surface tensions), and were 0.76 J/m² too high on average, most of all on nitrides, SiC and diamond, and their differences were worse than predicting none (1.04 against 0.54 J/m²). The dipole is unchecked. Where two metals' barriers were calculated to differ by 0.65 eV or more, the measured difference was typically a third of that, so a ranking of metals is the calculation's, and may not hold in real contacts. The 25 electron barriers that were calculated at 0.6 eV or less, with 1.5 eV or more for holes, were 0.5 eV too low on average. About a fifth of the library was added after this comparison: most of its magnets, ordered alloys and semimetals, every crystal of over 24 atoms, and those with Pr, Nd or a noble gas. Eleven electron barriers with those metals, seven of them Cr's, were then 0.77 eV off, or 0.43 without Cr on BN, which was 2.2 eV too low. Three more were stopped unfinished.", "properties": {"electron barrier": {"bar": "missed, with an error in a change of substrate of 0.63 eV, against a bar of 0.40 and 1.31 for predicting no change", "least_change_taken_as_resolved": "0.65 eV"}, "hole barrier": {"bar": "missed, with an error in a change of substrate of 0.80 eV, against a bar of 0.40 and 1.71 for predicting no change", "least_change_taken_as_resolved": "0.8 eV"}}, "failed": {"a barrier's change between two metals on one substrate": "an error of 0.44 eV, against a bar of 0.40 and 0.38 for predicting no change", "work of separation": "an error in a change of 1.04 J/m², against a bar of 0.45 and 0.54 for predicting no change"}}, "known_limit": "Against measurements of liquid metals on crystals with a gap, this method's works of separation did worse than predicting no change. They are those of ideal, clean faces, and can be many times the measured ones, above all on diamond, SiC and nitrides.", "warnings": ["The 4f electrons of Pr are held in the core, as for a trivalent atom, by pslibrary's PAW files with an added f projector that was set by agreement with VASP.", "In real Pr₂O₃, 4f levels can lie inside this gap, which may then be narrower by over 1 eV, with a higher valence edge, and neither code has them.", "Nothing tests how far the two crystals would react in time, or whether this interface could be grown. Other faces, endings or oxygen contents can give very different values."], "substrate": {"formula": "Pr2O3", "space_group": "P-3m1", "lattice_lengths_A": [3.882, 3.882, 6.031], "face": "(0001)", "cells_in_the_ending": 1, "outer_planes_before_relaxing": "O, Pr at 0.6 Å, O at 2.1 Å", "on_the_relaxed_bare_face": "each element's outermost atom lies at a depth of 0.0 Å for O and 0.6 Å for Pr", "hse06_gap_eV": 5.2, "r2scan_rvv10_gap_without_spin_orbit_coupling_eV": 4.14, "spin_orbit_coupling_included": true, "bare_ionisation_energy_eV": 6.62, "bare_electron_affinity_eV": 1.43}, "film": {"formula": "Ti2AlN", "space_group": "P6_3/mmc", "lattice_lengths_A": [2.975, 2.975, 13.605], "face": "(0001)", "cells_in_the_ending": 1, "outer_planes_before_relaxing": "Ti, N at 1.2 Å, Ti at 2.3 Å", "on_the_relaxed_bare_face": "each element's outermost atom lies at a depth of 0.0 Å for Ti, 1.2 Å for N and 4.6 Å for Al", "note": "The lattice lengths are the unstrained crystal's, and the bare levels the strained film's.", "bare_work_function_eV": 4.87}, "fit": "7 cells of Ti₂AlN(0001) on 4 of Pr₂O₃(0001), with [1-540] along [11-20], in 52.2 Å² and 116 atoms; the film is strained by −1.4% and −1.4% in the plane and +0.9% along its normal", "values": {"electron_barrier_eV": 0.72, "hole_barrier_eV": 4.48, "work_of_separation_J_per_m2": 2.45, "shortest_distance_across_A": 2.04, "interface_dipole_eV": 2.73}, "standard_errors": {}, "definitions": {"electron_barrier_eV": "The substrate's conduction edge less the Fermi level.", "hole_barrier_eV": "The Fermi level less the substrate's valence edge.", "work_of_separation_J_per_m2": "The energy to part the interface into two relaxed slabs, with the film still strained.", "shortest_distance_across_A": "The shortest distance between an atom of the substrate and one of the film.", "interface_dipole_eV": "How far joining raises the film's levels against the substrate's, from where a common vacuum level puts them."}, "search": ["the learned potential PET-MAD, with D3's dispersion, relaxed 32 placings of 2 pairs of endings, and has a work of separation of 2.88 J/m² for this one", "Pr₂O₃ ends, before relaxing and in one cell of its face, in O, Pr at 0.6 Å, O at 2.1 Å", "Ti₂AlN ends, before relaxing and in one cell of its face, in Ti, N at 1.2 Å, Ti at 2.3 Å", "the potential has no spin, and was given La in place of Pr"], "other_endings": [], "bonding": "shortest distance across 2.04 Å (Ti–O, the film's atom first); contacts within 1.17 times their covalent radii and 0.7 Å of both atoms' shortest: Ti–O 19.2 per nm² at 2.04–2.28 Å", "structure": {"cell_A": [[7.764, 0.0, 0.0], [-3.882, 6.723, 0.0], [0.0, 0.0, 43.2]], "symbols": "O Pr O Pr O O Pr O Pr O O Pr O Pr O O Pr O Pr O O Pr O Pr O O Pr O Pr O O Pr O Pr O O Pr O Pr O O Pr O Pr O O Pr O Pr O O Pr O Pr O O Pr O Pr O Al Ti N Ti Al Ti N Ti Al Ti N Ti Al Ti N Ti Al Ti N Ti Al Ti N Ti Al Ti N Ti Al Ti N Ti Al Ti N Ti Al Ti N Ti Al Ti N Ti Al Ti N Ti Al Ti N Ti Al Ti N Ti", "substrate_atoms": 60, "positions_from_the_learned_potential_A": [[-0.0, 2.24, 6.53], [1.94, 1.12, 7.19], [0.0, 0.01, 8.74], [-0.0, 2.24, 10.26], [1.94, 1.12, 10.94], [0.0, 2.24, 12.73], [1.94, 1.12, 13.38], [0.0, 0.0, 14.87], [0.0, 2.24, 16.35], [1.94, 1.12, 17.0], [-0.0, 2.24, 18.87], [1.95, 1.11, 19.43], [0.05, 0.04, 21.12], [0.0, 2.23, 22.3], [1.73, 1.87, 23.98], [-1.94, 5.6, 6.53], [-0.0, 4.48, 7.19], [-1.94, 3.37, 8.74], [-1.94, 5.6, 10.26], [0.0, 4.48, 10.94], [-1.94, 5.6, 12.73], [0.0, 4.48, 13.38], [-1.94, 3.36, 14.87], [-1.94, 5.6, 16.35], [0.0, 4.48, 17.0], [-1.94, 5.6, 18.85], [0.0, 4.49, 19.43], [5.84, 3.3, 21.13], [-1.95, 5.6, 22.45], [-0.51, 3.93, 23.96], [3.88, 2.24, 6.53], [5.82, 1.12, 7.19], [3.88, 0.01, 8.74], [3.88, 2.24, 10.26], [5.82, 1.12, 10.94], [3.88, 2.24, 12.73], [5.82, 1.12, 13.38], [3.88, -0.0, 14.87], [3.88, 2.24, 16.35], [5.82, 1.12, 17.0], [3.88, 2.25, 18.85], [5.81, 1.12, 19.43], [0.0, 6.72, 21.17], [3.89, 2.24, 22.46], [6.58, 0.95, 23.97], [1.94, 5.6, 6.53], [3.88, 4.48, 7.19], [1.94, 3.37, 8.74], [1.94, 5.6, 10.26], [3.88, 4.48, 10.94], [1.94, 5.6, 12.73], [3.88, 4.48, 13.38], [1.94, 3.36, 14.87], [1.94, 5.6, 16.35], [3.88, 4.48, 17.0], [1.95, 5.6, 18.85], [3.88, 4.48, 19.45], [1.88, 3.38, 21.13], [1.93, 5.59, 22.46], [3.88, 4.48, 23.12], [1.68, 1.93, 36.67], [1.12, 3.53, 34.43], [2.78, 3.21, 33.25], [1.67, 1.93, 32.07], [1.12, 3.53, 29.85], [1.66, 1.93, 27.63], [2.77, 3.22, 26.45], [1.12, 3.54, 25.26], [-0.54, 3.85, 36.67], [-1.1, 5.45, 34.43], [0.56, 5.13, 33.25], [-0.55, 3.85, 32.07], [-1.1, 5.46, 29.85], [-0.54, 3.84, 27.63], [0.58, 5.13, 26.49], [-1.04, 5.41, 25.34], [6.67, 0.96, 36.67], [6.11, 2.57, 34.43], [0.01, 2.25, 33.25], [6.66, 0.97, 32.07], [6.11, 2.57, 29.85], [6.67, 0.98, 27.63], [0.01, 2.25, 26.44], [6.1, 2.57, 25.26], [-2.76, 5.77, 36.67], [0.56, 0.65, 34.43], [2.23, 0.33, 33.25], [-2.77, 5.77, 32.07], [0.56, 0.65, 29.85], [-2.77, 5.76, 27.61], [2.21, 0.31, 26.49], [0.57, 0.64, 25.26], [4.45, 2.89, 36.67], [3.89, 4.49, 34.43], [-2.21, 4.17, 33.25], [4.44, 2.89, 32.07], [3.89, 4.5, 29.85], [4.43, 2.9, 27.61], [-2.21, 4.16, 26.45], [3.89, 4.49, 25.12], [3.89, 0.0, 36.67], [3.34, 1.61, 34.43], [5.0, 1.29, 33.25], [3.89, 0.01, 32.07], [3.33, 1.61, 29.85], [3.89, 0.01, 27.65], [4.99, 1.31, 26.5], [3.27, 1.58, 25.35], [2.23, 4.81, 36.67], [1.67, 6.41, 34.43], [3.33, 6.09, 33.25], [2.22, 4.81, 32.07], [1.67, 6.42, 29.85], [2.24, 4.82, 27.61], [3.34, 6.1, 26.45], [1.68, 6.49, 25.34]], "relaxed_positions_A": [[-0.0, 2.24, 6.53], [1.94, 1.12, 7.19], [0.0, 0.01, 8.74], [-0.0, 2.24, 10.26], [1.94, 1.12, 10.94], [0.0, 2.24, 12.73], [1.94, 1.12, 13.38], [0.0, 0.0, 14.87], [0.0, 2.24, 16.35], [1.94, 1.12, 17.0], [-0.0, 2.24, 18.78], [1.95, 1.1, 19.42], [0.07, 0.08, 20.99], [0.0, 2.24, 22.28], [1.76, 1.85, 23.88], [-1.94, 5.6, 6.53], [-0.0, 4.48, 7.19], [-1.94, 3.37, 8.74], [-1.94, 5.6, 10.26], [0.0, 4.48, 10.94], [-1.94, 5.6, 12.73], [0.0, 4.48, 13.38], [-1.94, 3.36, 14.87], [-1.94, 5.6, 16.35], [0.0, 4.48, 17.0], [-1.95, 5.59, 18.77], [0.01, 4.49, 19.42], [5.86, 3.26, 20.99], [-1.92, 5.57, 22.41], [-0.5, 3.97, 23.87], [3.88, 2.24, 6.53], [5.82, 1.12, 7.19], [3.88, 0.01, 8.74], [3.88, 2.24, 10.26], [5.82, 1.12, 10.94], [3.88, 2.24, 12.73], [5.82, 1.12, 13.38], [3.88, 0.0, 14.87], [3.88, 2.24, 16.35], [5.82, 1.12, 17.0], [3.88, 2.25, 18.77], [5.81, 1.12, 19.42], [-0.0, 6.72, 20.98], [3.86, 2.24, 22.41], [6.54, 0.93, 23.87], [1.94, 5.6, 6.53], [3.88, 4.48, 7.19], [1.94, 3.37, 8.74], [1.94, 5.6, 10.26], [3.88, 4.48, 10.94], [1.94, 5.6, 12.73], [3.88, 4.48, 13.38], [1.94, 3.36, 14.87], [1.94, 5.6, 16.35], [3.88, 4.48, 17.0], [1.96, 5.6, 18.77], [3.88, 4.48, 19.47], [1.83, 3.39, 20.99], [1.95, 5.63, 22.41], [3.87, 4.48, 23.01], [1.67, 1.92, 36.63], [1.12, 3.52, 34.39], [2.78, 3.21, 33.21], [1.67, 1.93, 32.03], [1.11, 3.53, 29.81], [1.67, 1.93, 27.57], [2.79, 3.23, 26.36], [1.09, 3.55, 25.2], [-0.54, 3.84, 36.63], [-1.1, 5.45, 34.39], [0.56, 5.13, 33.21], [-0.55, 3.85, 32.03], [-1.1, 5.45, 29.81], [-0.55, 3.85, 27.57], [0.59, 5.13, 26.42], [-1.05, 5.4, 25.28], [6.67, 0.96, 36.63], [6.11, 2.56, 34.39], [0.01, 2.25, 33.21], [6.66, 0.97, 32.03], [6.11, 2.57, 29.81], [6.67, 0.97, 27.57], [0.01, 2.25, 26.36], [6.1, 2.54, 25.2], [-2.76, 5.76, 36.63], [0.56, 0.64, 34.39], [2.22, 0.32, 33.21], [-2.77, 5.77, 32.03], [0.56, 0.65, 29.81], [-2.78, 5.76, 27.54], [2.21, 0.3, 26.42], [0.59, 0.65, 25.2], [4.45, 2.88, 36.63], [3.89, 4.48, 34.39], [-2.21, 4.17, 33.21], [4.44, 2.89, 32.03], [3.89, 4.49, 29.81], [4.44, 2.91, 27.54], [-2.23, 4.17, 26.36], [3.89, 4.49, 25.05], [3.89, -0.0, 36.63], [3.33, 1.6, 34.39], [5.0, 1.29, 33.21], [3.89, 0.01, 32.03], [3.33, 1.61, 29.81], [3.89, 0.01, 27.59], [4.98, 1.31, 26.42], [3.26, 1.59, 25.28], [2.23, 4.8, 36.63], [1.67, 6.41, 34.39], [3.33, 6.09, 33.21], [2.22, 4.81, 32.03], [1.67, 6.41, 29.81], [2.24, 4.8, 27.54], [3.34, 6.07, 26.36], [1.69, 6.49, 25.28]], "largest_force_eV_per_A": 0.045}, "run_times": ["structure search with the learned potential PET-MAD and D3 (116 atoms): 109 s on 16 vCPUs (AMD EPYC).", "r²SCAN+rVV10 potentials and edges of a bulk crystal in our DFT code (5 atoms): 10 s on 16 vCPUs (Intel Xeon).", "HSE06 band edges of a bulk crystal in our DFT code (5 atoms): 28 s on 16 vCPUs (Intel Xeon).", "r²SCAN+rVV10 relaxation of a slab in our DFT code, 3 runs (56 to 116 atoms): 75 to 520 s each on 16 vCPUs (AMD EPYC, Intel Xeon).", "r²SCAN+rVV10 single point of a slab in our DFT code, 3 runs (56 to 116 atoms): 103 to 486 s each on 16 vCPUs (Intel Xeon)."]}